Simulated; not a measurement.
{"material": "P6₃/mmc C(0001) on P6₃mc PbI₂(0001) [4H polytype]", "family": "metals on semiconductors and insulators", "design": {"substrate": "PbI2", "film": "C P6_3/mmc", "fit": 1}, "method": "One abrupt interface between two stoichiometric slabs in vacuum, at 0 K, with the film strained to the substrate. Indices are on the axes of each space group's standard setting. Each crystal was relaxed beforehand in r²SCAN+rVV10 in VASP. The learned potential PET-MAD ranked its faces and endings, and with D3 chose the arrangement, and but for magnetic metals and some other magnets set the film's thinning and inner displacements and each slab's far face, which DFT holds as they are. r²SCAN+rVV10 in our DFT code (PAW, 480 eV, dipole correction) relaxed up to 6 Å on each side of the interface, and the same atoms of each slab alone, for up to three pairs of endings. The values are those of the pair with the highest work of separation less the cost of its two cuts, which is the potential's less what the bare slabs gain in DFT. Band edges are those of the unstrained bulk crystals in HSE06, plus any spin–orbit shift, lined up by the atoms' potentials in each slab's middle, and followed to the interface along any field there. The spin–orbit shifts of PbI₂ are HSE06's own, on that build. They're how far the whole zone's edges move, against the mean potential, when the coupling is turned on.", "check_against_measurements": {"summary": "The barriers were compared with published measurements on 249 pairs, whatever face was measured and with a pair's two barriers related by its measured gap, and were 0.45 eV off for electrons and 0.53 for holes (root mean square), with the largest misses on wide gaps. Their differences between two substrates under one metal beat predicting none, though for electrons only narrowly without the gaps of over 5 eV, but those between two metals on one substrate didn't: they were 0.44 eV off against 0.38, though 70% of those measured at 0.2 eV or more had the right sign. The works were compared with those of 62 pairs, mostly from liquid drops on ceramics or glass and then raised by 28% (the median by which the solid metals' calculated surface energies exceed their liquids' measured surface tensions), and were 0.76 J/m² too high on average, most of all on nitrides, SiC and diamond, and their differences were worse than predicting none (1.04 against 0.54 J/m²). The dipole is unchecked. Where two metals' barriers were calculated to differ by 0.65 eV or more, the measured difference was typically a third of that, so a ranking of metals is the calculation's, and may not hold in real contacts. The 25 electron barriers that were calculated at 0.6 eV or less, with 1.5 eV or more for holes, were 0.5 eV too low on average. About a fifth of the library was added after this comparison: most of its magnets, ordered alloys and semimetals, every crystal of over 24 atoms, and those with Pr, Nd or a noble gas. Eleven electron barriers with those metals, seven of them Cr's, were then 0.77 eV off, or 0.43 without Cr on BN, which was 2.2 eV too low. Three more were stopped unfinished.", "properties": {"electron barrier": {"bar": "missed, with an error in a change of substrate of 0.63 eV, against a bar of 0.40 and 1.31 for predicting no change", "least_change_taken_as_resolved": "0.65 eV"}, "hole barrier": {"bar": "missed, with an error in a change of substrate of 0.80 eV, against a bar of 0.40 and 1.71 for predicting no change", "least_change_taken_as_resolved": "0.8 eV"}}, "failed": {"a barrier's change between two metals on one substrate": "an error of 0.44 eV, against a bar of 0.40 and 0.38 for predicting no change", "work of separation": "an error in a change of 1.04 J/m², against a bar of 0.45 and 0.54 for predicting no change"}}, "known_limit": "Against measurements of liquid metals on crystals with a gap, this method's works of separation did worse than predicting no change. They are those of ideal, clean faces, and can be many times the measured ones, above all on diamond, SiC and nitrides.", "warnings": ["Nothing tests how far the two crystals would react in time, or whether this interface could be grown. Other faces, endings or oxygen contents can give very different values."], "caution": "Some of these results are doubtful; see the notes after them.", "substrate": {"formula": "PbI2", "space_group": "P6_3mc", "lattice_lengths_A": [4.57, 4.57, 14.122], "face": "(0001)", "cells_in_the_ending": 1, "outer_planes_before_relaxing": "I, Pb at 1.9 Å", "on_the_relaxed_bare_face": "each element's outermost atom lies at a depth of 0.0 Å for I and 1.9 Å for Pb", "hse06_gap_eV": 2.05, "r2scan_rvv10_gap_without_spin_orbit_coupling_eV": 2.59, "spin_orbit_coupling_included": true, "bare_ionisation_energy_eV": 6.45, "bare_electron_affinity_eV": 4.4}, "film": {"formula": "C", "space_group": "P6_3/mmc", "lattice_lengths_A": [2.456, 2.456, 6.64], "face": "(0001)", "cells_in_the_ending": 1, "outer_planes_before_relaxing": "C₂, C₂ at 3.3 Å", "note": "The lattice lengths are the unstrained crystal's, and the bare levels the strained film's.", "bare_work_function_eV": 4.59}, "fit": "13 cells of C(0001) on 4 of PbI₂(0001), with [52-70] along [11-20], in 72.3 Å² and 152 atoms; the film is strained by +3.2% and +3.2% in the plane and +0.4% along its normal", "values": {"electron_barrier_eV": 0.31, "hole_barrier_eV": 1.74, "work_of_separation_J_per_m2": 0.23, "shortest_distance_across_A": 3.68, "interface_dipole_eV": -0.11}, "standard_errors": {"electron_barrier_eV": 0.08, "hole_barrier_eV": 0.08, "interface_dipole_eV": 0.08}, "definitions": {"electron_barrier_eV": "The substrate's conduction edge less the Fermi level.", "hole_barrier_eV": "The Fermi level less the substrate's valence edge.", "work_of_separation_J_per_m2": "The energy to part the interface into two relaxed slabs, with the film still strained.", "shortest_distance_across_A": "The shortest distance between an atom of the substrate and one of the film.", "interface_dipole_eV": "How far joining raises the film's levels against the substrate's, from where a common vacuum level puts them.", "standard_errors": "Rough allowances for tied endings, a field in a slab, charge in r²SCAN's bands or a semimetal's gap on the k-mesh. They aren't statistical, and leave out the method's own error."}, "search": ["the learned potential PET-MAD, with D3's dispersion, relaxed 32 placings, and has a work of separation of 0.14 J/m² for this one", "PbI₂ ends, before relaxing and in one cell of its face, in I, Pb at 1.9 Å", "C ends, before relaxing and in one cell of its face, in C₂, C₂ at 3.3 Å", "this PbI₂ is the 4H polytype, with four planes of anions to a repeat"], "other_endings": [], "bonding": "shortest distance across 3.68 Å (C–I, the film's atom first); contacts within 1.17 times their covalent radii and 0.7 Å of both atoms' shortest: none", "structure": {"cell_A": [[9.139, 0.0, 0.0], [-4.57, 7.915, 0.0], [0.0, 0.0, 53.76]], "symbols": "I Pb I I Pb I I Pb I I Pb I I Pb I I Pb I I Pb I I Pb I I Pb I I Pb I I Pb I I Pb I I Pb I I Pb I I Pb I I Pb I C C C C C C C C C C C C C C C C C C C C C C C C C C C C C C C C C C C C C C C C C C C C C C C C C C C C C C C C C C C C C C C C C C C C C C C C C C C C C C C C C C C C C C C C C C C C C C C C C C C C C C C C", "substrate_atoms": 48, "positions_from_the_learned_potential_A": [[-0.0, 2.63, 7.22], [2.28, 1.31, 9.1], [4.57, 7.91, 10.98], [2.28, 1.32, 14.31], [-0.0, 2.64, 16.19], [0.0, 0.0, 18.07], [-0.0, 2.64, 21.37], [2.28, 1.32, 23.25], [0.0, 0.0, 25.13], [2.27, 1.33, 28.47], [-0.01, 2.66, 30.34], [0.01, 0.01, 32.22], [-2.29, 6.59, 7.22], [-0.0, 5.27, 9.1], [6.85, 3.95, 10.98], [-0.0, 5.28, 14.31], [-2.28, 6.6, 16.19], [-2.28, 3.96, 18.07], [-2.28, 6.6, 21.37], [-0.0, 5.28, 23.25], [-2.28, 3.96, 25.13], [-0.0, 5.29, 28.47], [-2.3, 6.61, 30.33], [6.84, 3.97, 32.22], [4.57, 2.63, 7.22], [6.85, 1.31, 9.1], [-0.0, 7.91, 10.98], [6.85, 1.32, 14.31], [4.57, 2.64, 16.19], [4.57, -0.0, 18.07], [4.57, 2.64, 21.37], [6.85, 1.32, 23.25], [4.57, -0.0, 25.13], [6.85, 1.35, 28.47], [4.56, 2.66, 30.33], [4.55, 0.01, 32.2], [2.28, 6.59, 7.22], [4.57, 5.27, 9.1], [2.28, 3.95, 10.98], [4.57, 5.28, 14.31], [2.28, 6.6, 16.19], [2.28, 3.96, 18.07], [2.28, 6.6, 21.37], [4.57, 5.28, 23.25], [2.28, 3.96, 25.13], [4.56, 5.29, 28.47], [2.28, 6.62, 30.33], [2.29, 3.98, 32.22], [-2.14, 7.5, 46.54], [-1.79, 6.08, 46.54], [-2.13, 7.52, 42.96], [-3.18, 6.51, 42.96], [-2.15, 7.51, 39.43], [-1.79, 6.09, 39.43], [-2.17, 7.5, 35.88], [-3.22, 6.48, 35.88], [4.54, 6.89, 46.54], [4.89, 5.47, 46.54], [4.55, 6.91, 42.96], [3.5, 5.9, 42.96], [4.53, 6.9, 39.43], [4.89, 5.48, 39.43], [4.51, 6.89, 35.89], [3.46, 5.88, 35.88], [-2.84, 5.06, 46.54], [6.65, 3.64, 46.54], [-2.83, 5.08, 42.96], [5.25, 4.07, 42.96], [-2.85, 5.07, 39.43], [6.64, 3.65, 39.42], [-2.87, 5.06, 35.88], [5.21, 4.05, 35.88], [2.08, 6.28, 46.54], [2.43, 4.86, 46.54], [2.09, 6.3, 42.96], [1.04, 5.29, 42.96], [2.07, 6.29, 39.43], [2.42, 4.87, 39.42], [2.05, 6.28, 35.87], [0.99, 5.27, 35.88], [3.84, 4.45, 46.54], [4.19, 3.03, 46.54], [3.85, 4.48, 42.96], [2.79, 3.46, 42.96], [3.83, 4.46, 39.42], [4.18, 3.04, 39.42], [3.81, 4.46, 35.89], [2.75, 3.44, 35.88], [5.59, 2.63, 46.54], [5.95, 1.21, 46.54], [5.61, 2.65, 42.96], [4.55, 1.63, 42.96], [5.59, 2.63, 39.42], [5.94, 1.21, 39.43], [5.57, 2.63, 35.88], [4.51, 1.61, 35.87], [-0.38, 5.67, 46.54], [-0.03, 4.25, 46.54], [-0.37, 5.69, 42.96], [-1.42, 4.68, 42.96], [-0.39, 5.68, 39.43], [-0.04, 4.26, 39.42], [-0.41, 5.67, 35.88], [-1.46, 4.66, 35.89], [1.38, 3.84, 46.54], [1.73, 2.42, 46.54], [1.39, 3.87, 42.96], [0.33, 2.85, 42.96], [1.37, 3.85, 39.42], [1.72, 2.43, 39.42], [1.34, 3.85, 35.88], [0.29, 2.83, 35.88], [3.13, 2.02, 46.54], [3.48, 0.6, 46.54], [3.15, 2.04, 42.96], [2.09, 1.03, 42.96], [3.13, 2.03, 39.42], [3.48, 0.6, 39.42], [3.1, 2.02, 35.87], [2.05, 1.01, 35.88], [4.89, 0.19, 46.54], [0.67, 6.68, 46.54], [4.9, 0.21, 42.96], [-0.72, 7.11, 42.96], [4.88, 0.2, 39.43], [0.67, 6.7, 39.43], [4.86, 0.19, 35.88], [-0.76, 7.09, 35.88], [-1.08, 3.23, 46.54], [-0.73, 1.81, 46.54], [-1.07, 3.26, 42.96], [7.01, 2.24, 42.96], [-1.09, 3.24, 39.42], [-0.74, 1.82, 39.42], [-1.12, 3.24, 35.88], [6.97, 2.22, 35.87], [0.67, 1.41, 46.54], [-3.55, 7.9, 46.54], [0.69, 1.43, 42.96], [8.77, 0.42, 42.96], [0.67, 1.42, 39.42], [-3.56, 7.91, 39.43], [0.64, 1.41, 35.89], [8.73, 0.39, 35.89], [7.35, 0.8, 46.54], [3.13, 7.29, 46.54], [7.36, 0.82, 42.96], [1.74, 7.72, 42.96], [7.34, 0.81, 39.42], [3.13, 7.3, 39.43], [7.33, 0.8, 35.87], [1.7, 7.7, 35.87]], "relaxed_positions_A": [[-0.0, 2.63, 7.22], [2.28, 1.31, 9.1], [4.57, 7.91, 10.98], [2.28, 1.32, 14.31], [0.0, 2.64, 16.19], [0.0, 0.0, 18.07], [0.0, 2.64, 21.37], [2.28, 1.32, 23.25], [0.0, 0.0, 25.13], [2.29, 1.32, 28.5], [-0.0, 2.64, 30.38], [0.0, -0.0, 32.26], [-2.29, 6.59, 7.22], [-0.0, 5.27, 9.1], [6.85, 3.95, 10.98], [0.0, 5.28, 14.31], [-2.28, 6.6, 16.19], [-2.28, 3.96, 18.07], [-2.28, 6.6, 21.37], [0.0, 5.28, 23.25], [-2.28, 3.96, 25.13], [-0.01, 5.28, 28.5], [-2.29, 6.6, 30.38], [6.85, 3.96, 32.27], [4.57, 2.63, 7.22], [6.85, 1.31, 9.1], [-0.0, 7.91, 10.98], [6.85, 1.32, 14.31], [4.57, 2.64, 16.19], [4.57, 0.0, 18.07], [4.57, 2.64, 21.37], [6.85, 1.32, 23.25], [4.57, 0.0, 25.13], [6.86, 1.32, 28.5], [4.57, 2.64, 30.38], [4.56, 0.0, 32.26], [2.28, 6.59, 7.22], [4.57, 5.27, 9.1], [2.28, 3.95, 10.98], [4.57, 5.28, 14.31], [2.28, 6.6, 16.19], [2.28, 3.96, 18.07], [2.28, 6.6, 21.37], [4.57, 5.28, 23.25], [2.28, 3.96, 25.13], [4.57, 5.28, 28.5], [2.28, 6.6, 30.38], [2.28, 3.96, 32.27], [-2.26, 7.44, 46.3], [-1.91, 6.02, 46.3], [-2.25, 7.47, 42.72], [-3.31, 6.45, 42.72], [-2.13, 7.51, 39.35], [-1.78, 6.09, 39.35], [-2.18, 7.5, 35.92], [-3.23, 6.48, 35.93], [4.42, 6.84, 46.3], [4.77, 5.41, 46.3], [4.43, 6.86, 42.72], [3.37, 5.84, 42.72], [4.55, 6.9, 39.35], [4.89, 5.48, 39.35], [4.5, 6.89, 35.93], [3.45, 5.87, 35.93], [-2.97, 5.01, 46.3], [6.52, 3.59, 46.3], [-2.95, 5.03, 42.72], [5.13, 4.02, 42.72], [-2.84, 5.07, 39.35], [6.65, 3.65, 39.35], [-2.88, 5.06, 35.93], [5.21, 4.05, 35.93], [1.95, 6.23, 46.3], [2.31, 4.81, 46.3], [1.97, 6.25, 42.72], [0.91, 5.24, 42.72], [2.09, 6.29, 39.35], [2.43, 4.87, 39.35], [2.04, 6.28, 35.92], [0.99, 5.26, 35.92], [3.71, 4.4, 46.3], [4.06, 2.98, 46.3], [3.72, 4.42, 42.72], [2.67, 3.41, 42.72], [3.84, 4.46, 39.35], [4.19, 3.04, 39.35], [3.8, 4.45, 35.93], [2.74, 3.44, 35.93], [5.47, 2.57, 46.3], [5.82, 1.15, 46.3], [5.48, 2.6, 42.72], [4.43, 1.58, 42.72], [5.6, 2.64, 39.35], [5.95, 1.22, 39.35], [5.55, 2.63, 35.92], [4.5, 1.61, 35.92], [-0.51, 5.62, 46.3], [-0.15, 4.2, 46.3], [-0.49, 5.64, 42.72], [-1.55, 4.63, 42.72], [-0.37, 5.68, 39.35], [-0.03, 4.26, 39.35], [-0.42, 5.67, 35.92], [-1.47, 4.65, 35.93], [1.25, 3.79, 46.3], [1.6, 2.37, 46.3], [1.26, 3.81, 42.72], [0.21, 2.8, 42.72], [1.38, 3.86, 39.35], [1.73, 2.44, 39.35], [1.33, 3.84, 35.93], [0.28, 2.83, 35.92], [3.01, 1.96, 46.3], [3.36, 0.54, 46.3], [3.02, 1.99, 42.72], [1.97, 0.97, 42.72], [3.14, 2.03, 39.35], [3.49, 0.61, 39.35], [3.09, 2.02, 35.92], [2.04, 1.0, 35.92], [4.77, 0.14, 46.3], [0.55, 6.63, 46.3], [4.78, 0.16, 42.72], [-0.85, 7.06, 42.72], [4.9, 0.2, 39.35], [0.68, 6.7, 39.35], [4.85, 0.19, 35.93], [-0.77, 7.09, 35.93], [-1.21, 3.18, 46.3], [-0.86, 1.76, 46.3], [-1.2, 3.21, 42.72], [6.89, 2.19, 42.72], [-1.08, 3.25, 39.35], [-0.73, 1.83, 39.35], [-1.13, 3.23, 35.92], [6.96, 2.22, 35.92], [0.55, 1.36, 46.3], [-3.67, 7.85, 46.3], [0.56, 1.38, 42.72], [8.65, 0.36, 42.72], [0.68, 1.42, 39.35], [-3.54, 7.92, 39.35], [0.63, 1.41, 35.92], [8.72, 0.39, 35.93], [7.23, 0.75, 46.3], [3.01, 7.24, 46.3], [7.24, 0.77, 42.72], [1.62, 7.67, 42.72], [7.36, 0.81, 39.35], [3.14, 7.31, 39.35], [7.31, 0.8, 35.92], [1.69, 7.7, 35.92]], "largest_force_eV_per_A": 0.061}, "notes_on_the_results": {"warnings": ["C has few states at its Fermi level, which its faces, strain or doping can therefore move, and it's calculated without spin–orbit coupling. On this k-mesh its slab shows a gap of 0.15 eV, within which that level is unsure, and the standard errors allow half of it.", "The comparison with measurements had no search of the whole zone, and took every spin–orbit shift from r²SCAN, so it doesn't test how the edges of PbI₂ are found here."]}, "run_times": ["structure search with the learned potential PET-MAD and D3 (152 atoms): 496 s on 16 vCPUs (Intel Xeon).", "r²SCAN+rVV10 potentials and edges of a bulk crystal in our DFT code (6 atoms): 5 s on 16 vCPUs (AMD EPYC).", "HSE06 band edges of a bulk crystal in our DFT code (6 atoms): 16 s on 16 vCPUs (AMD EPYC).", "r²SCAN+rVV10 relaxation of a slab in our DFT code, 3 runs (48 to 152 atoms): 61 to 468 s each on 16 vCPUs (Intel Xeon).", "r²SCAN+rVV10 single point of a slab in our DFT code (152 atoms): 949 s on 60 vCPUs (Intel Xeon).", "r²SCAN+rVV10 single point of a slab in our DFT code, 2 runs (48 to 104 atoms): 167 to 239 s each on 16 vCPUs (Intel Xeon).", "HSE06 band edges of PbI₂, at listed points and over the zone, in our DFT code (6 atoms): 19 s on 16 vCPUs (Intel Xeon).", "HSE06 band edges of PbI₂ over the zone, without and with spin–orbit coupling, each started from r²SCAN, in our DFT code (6 atoms): 486 s on 16 vCPUs (Intel Xeon)."]}